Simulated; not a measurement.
{"property": "ideal shear strength", "host": "SnO2", "host_structure": "rutile-type", "load": "shear on (0 1 0) along [0 0 1]", "series": ["Ideal strengths of rutile-type SnO2", "The ideal strength of rutile-type crystals in shear on (0 1 0) along [0 0 1]"], "definition": "The crystal's (0 1 0) planes, whose normal is z, are sheared evenly towards [0 0 1], which is x, with its atoms and the other five stresses relaxed. The ideal strength is the first peak of the true stress against the engineering strain, along a path that keeps the cell's periodicity and the symmetry that the load leaves. It is an upper bound for a crystal with no defects, and real ones usually fail far below it.", "method": "r²SCAN, PBEsol and RPBE each relaxed the crystal and followed its own path, in VASP 6.6.1 (a patched build), in a cell of 6 atoms with 432 k-points and Gaussian smearing of 0.07 eV. All values are from plane waves to 600 eV and the PAW datasets Sn_d_GW and O_GW_new. Stresses were corrected for the basis's Pulay stress. An optimiser of ours relaxed whatever the load's symmetry leaves free, until what was left should change the stress by about 1% or 0.02 GPa, though a point, even the peak, can be some 6% high where the crystal is about to give way. The highest point was then nudged, within that symmetry, and relaxed again more tightly. A fall of under 2% or 0.03 GPa isn't counted as a peak. The peak is the highest calculated point, so its strain can be off by half a step, and its stress can be about 2% low. HSE06 is a single point at r²SCAN's peak, on 54 k-points. Its stress is the slope of its energy along that path, with r²SCAN's change to the finer mesh added, so it only estimates its own peak. The runs had no spin. r²SCAN's path was tested near its highest stress, and further back if it was unstable there. The test took the phonons by finite displacements (Phonopy), at the 6 wavevectors of a supercell of 36 atoms with 21 k-points, and long waves in every direction from the elastic constants under that stress. It misses instabilities at other wavevectors, and any that has healed by that strain. Wavevectors are in the conventional cell's reciprocal vectors. Gaps are those on the k-mesh. There is no spin–orbit coupling, zero-point motion or temperature.", "known_errors": "On the cases calculated so far, the main method missed its check against published measurements, most of them taken from abstracts or at second hand: a crystal's lowest limit in shear differed from the stress at an indenter's first pop-in by 38% (1.9 GPa) at the median of 22 crystals, and was the higher in 12, and the order was right in 83% of the pairs whose measurements differ by over 30%. In a sample of cases, a finer k-mesh with less smearing moved most peaks by under 1%, but several metals' by up to 7%. Where a curve pauses, the mesh can also decide whether that pause counts as the first peak, and so change the value severalfold. Single points in a second code, our DFT code, on the same structures gave most peak stresses within 2%, and all over 1 GPa within 6%. Where PBEsol's peak was estimated in the same way as HSE06's, as a test, it missed that functional's own by 1% at the median, but by over 10% in a few cases.", "doubts": ["Some of these results are doubtful; see the notes after them."], "peak_stress_GPa": {"r2SCAN": 23.1, "PBEsol": 20.9, "RPBE": 17.7, "HSE06": 23.3}, "agreement": "The methods span 5.6 GPa, or 26% of their mean size.", "strain_at_the_peak_percent": {"r2SCAN": 43.8, "PBEsol": 42.0, "RPBE": 38.5}, "how_the_path_ends": {"r2SCAN, PBEsol and RPBE": "The stress passes through a smooth peak."}, "earlier_instability": "In r²SCAN no tested phonon or long wave is clearly unstable at a strain of 38.5%, where the stress is 98% of its highest.", "peak_stress_over_modulus_under_this_load_r2SCAN": 0.232, "unstrained_crystal": {"space_group": "P4_2/mnm (136)", "conventional_cell_to_which_the_indices_refer": {"r2SCAN": {"a_ang": 4.762, "c_ang": 3.203}, "PBEsol": {"a_ang": 4.769, "c_ang": 3.211}, "RPBE": {"a_ang": 4.876, "c_ang": 3.251}}, "modulus_under_this_load_from_the_elastic_constants_r2SCAN_GPa": 99, "the_same_from_a_parabola_through_the_path's_first_three_points_r2SCAN_GPa": 100, "structure_r2SCAN": {"cell_ang": [[0.0, 4.762, 0.0], [0.0, 0.0, 4.762], [3.203, 0.0, 0.0]], "atoms_ang": ["Sn 0.000 0.000 0.000", "Sn 1.601 2.381 2.381", "O 0.000 1.457 1.457", "O 0.000 3.305 3.305", "O 1.601 0.924 3.838", "O 1.601 3.838 0.924"]}}, "path_r2SCAN": {"columns": ["strain_percent", "stress_GPa", "energy_meV_per_atom", "volume_change_percent", "strain_along_z_percent", "the_Sn–O_bond_that_stretches_most_ang", "gap_eV"], "rows": ["0.0 | 0.0 | 0.0 | 0.0 | 0.0 | 2.06 | 1.73", "1.4 | 1.39 | 0.7 | 0.0 | 0.0 | 2.061 | 1.73", "3.5 | 3.46 | 4.6 | 0.0 | 0.1 | 2.062 | 1.72", "7.0 | 6.79 | 18.2 | 0.2 | 0.4 | 2.066 | 1.67", "10.5 | 9.9 | 40.4 | 0.3 | 0.7 | 2.073 | 1.62", "14.0 | 12.7 | 70.5 | 0.5 | 1.0 | 2.083 | 1.57", "17.5 | 15.1 | 107.7 | 0.6 | 1.2 | 2.096 | 1.56", "21.0 | 17.1 | 151.1 | 0.8 | 1.4 | 2.111 | 1.56", "24.5 | 18.8 | 199.9 | 0.8 | 1.6 | 2.128 | 1.56", "28.0 | 20.1 | 253.2 | 0.7 | 1.6 | 2.149 | 1.56", "31.5 | 21.2 | 310.1 | 0.7 | 1.7 | 2.169 | 1.54", "35.0 | 22.1 | 370.0 | 0.7 | 1.9 | 2.192 | 1.51", "38.5 | 22.7 | 432.0 | 1.1 | 2.4 | 2.216 | 1.45", "42.0 | 23.1 | 496.4 | 1.6 | 3.0 | 2.246 | 1.37", "43.8 | 23.1 | 529.7 | 2.0 | 3.3 | 2.261 | 1.32", "45.5 | 23.0 | 562.4 | 2.5 | 3.7 | 2.282 | 1.27", "47.2 | 22.6 | 596.1 | 3.1 | 4.2 | 2.31 | 1.22", "49.0 | 21.7 | 630.6 | 4.3 | 4.9 | 2.356 | 1.15"]}, "tests_of_stability_r2SCAN": {"columns": ["strain_percent", "lowest_phonon", "stiffness_of_the_softest_long_wave_GPa"], "rows": ["38.5 | 0.71 THz at Γ | 15.6"]}, "path_PBEsol_strain_percent_and_stress_GPa": "0.0 0.0; 1.4 1.25; 3.5 3.11; 7.0 6.09; 10.5 8.87; 14.0 11.3; 17.5 13.4; 21.0 15.1; 24.5 16.6; 28.0 17.8; 31.5 18.9; 35.0 19.8; 38.5 20.5; 42.0 20.9; 45.5 20.9; 49.0 20.2", "path_RPBE_strain_percent_and_stress_GPa": "0.0 0.0; 1.4 1.13; 3.5 2.81; 7.0 5.48; 10.5 7.97; 14.0 10.2; 17.5 12.1; 21.0 13.7; 24.5 15.0; 28.0 16.1; 31.5 16.9; 35.0 17.5; 38.5 17.7; 42.0 17.4; 45.5 13.9", "at_the_highest_stress_r2SCAN": {"space_group": "P2_1/c (14)", "stresses_xx_yy_zz_yz_xz_xy_GPa_tension_positive": [-0.01, 0.01, -0.01, 0.0, 23.1, 0.0], "bonds_in_the_cell_with_their_lengths_unstrained_and_here_ang": ["4 Sn–O: 2.06 to 2.26", "4 Sn–O: 2.07 to 2.27", "4 Sn–O: 2.07 to 1.93"], "structure": {"cell_ang": [[0.0, 4.965, 0.0], [2.085, 0.0, 4.919], [3.033, 0.0, 0.0]], "atoms_ang": ["Sn 0.000 0.000 0.000", "Sn 2.559 2.483 2.460", "O 0.810 1.706 1.244", "O 1.274 3.260 3.675", "O 3.369 0.777 3.704", "O 1.748 4.188 1.216"]}}, "gaps_there_on_HSE06's_mesh_eV": {"HSE06": 2.3, "r2SCAN": 1.34}, "notes_on_the_results": {"doubts": ["The peak is far out, so a distortion that the path forbids may well set in much earlier."]}, "run_times": ["r²SCAN relaxation of the crystal, in VASP (6 atoms): 297 s on 16 vCPUs (AMD EPYC).", "r²SCAN relaxations along the path, in VASP, 3 runs (6 atoms): 348 to 1,327 s each on 16 vCPUs (AMD EPYC, Intel Xeon).", "HSE06 single point at the peak, in VASP (6 atoms): 703 s on 32 vCPUs (AMD EPYC).", "r²SCAN single point at the peak, in VASP (6 atoms): 31 s on 16 vCPUs (AMD EPYC).", "r²SCAN phonons and stiffness of the unstrained crystal, in VASP (24 atoms): 916 s on 32 vCPUs (AMD EPYC).", "r²SCAN phonons and stiffness of the strained crystal, in VASP (36 atoms): 1,793 s on 32 vCPUs (Intel Xeon).", "PBEsol relaxation of the crystal, in VASP (6 atoms): 64 s on 16 vCPUs (AMD EPYC).", "PBEsol relaxations along the path, in VASP (6 atoms): 782 s on 16 vCPUs (Intel Xeon).", "RPBE relaxation of the crystal, in VASP (6 atoms): 69 s on 16 vCPUs (AMD EPYC).", "RPBE relaxations along the path, in VASP (6 atoms): 1,004 s on 16 vCPUs (AMD EPYC)."]}